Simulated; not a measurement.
{"formula": "Rb2ThF7", "space_group": "C2/c", "property": "Bader charges", "method": {"name": "r²SCAN, with Bader's analysis of the density", "program": "our DFT code", "known_error": "In our tests on over 100 crystals, our DFT code's and VASP's mean charges of an element differed by 0.01 e in the median, and by about 0.3 e at most, in perchlorates, where our DFT code's match a calculation with all the electrons."}, "notes": ["Sites are numbered by element in the order of the structure's list, and are given only where an element's atoms differ by 0.05 e or more.", "A Bader charge is not an oxidation state: in a salt it's usually smaller, and in an alloy it also counts how the atoms share the space.", "Our own script averages the atoms' charges, and gives any maximum of the density on a bond between two like atoms of a non-metal or metalloid to those atoms.", "The values leave out spin–orbit coupling.", "The remaining notes are on the crystal's structure and ground state.", "Where the moments lie on non-metals, the gap in r²SCAN can be far narrower than a hybrid functional's.", "With spin–orbit coupling a gap in r²SCAN is usually too narrow, so it needn't be nearer the real one than the gap without.", "r²SCAN can choose the wrong magnetic order, or give one to a crystal that really has none."], "caution": "The crystal's structure or ground state is in some doubt; see the notes after the results.", "values": {"mean_charges_e": {"Rb": 0.92, "Th": 3.03, "F": -0.7}, "charges_of_unlike_sites_e": {"F1": -0.8, "F2": -0.79, "F3": -0.79, "F4": -0.46}, "mean_basin_volumes_Å3": {"Rb": 24.3, "Th": 16.4, "F": 14.7}}, "structure": {"cell": {"a": 14.48, "b": 7.061, "c": 8.233, "beta": 127.05}, "sites": [["Rb", "8f", 0.1608, 0.0268, 0.2155], ["Th", "4e", 0, 0.5124, 0.25], ["F", "4e", 0, 0.8329, 0.25], ["F", "8f", 0.0922, 0.4019, 0.1024], ["F", "8f", 0.1182, 0.2753, 0.4457], ["F", "8f", 0.204, 0.3538, 0.9011]], "relaxed_in": "r²SCAN", "starting_structure": "a guess, made by putting other elements into another crystal's structure, and relaxing or resizing it with learned potentials"}, "ground_state": {"method": "r²SCAN", "program": "our DFT code", "energy_above_hull_meV_per_atom": 26, "magnetic_order": "ferromagnetic", "kind_of_order_is_decided_in_this_method": false}, "notes_on_the_results": {"notes": ["The remaining notes are on the crystal's structure and ground state.", "The magnetic order is undecided, since the lowest states are too close to rank with confidence.", "The gap depends on the order: in r²SCAN and on the same k-points, another state, with opposed spins and no net moment, has a gap that is 0.11 eV wider."]}, "run_times": {"this_property": ["Our DFT code, r²SCAN single point with Bader charges (20 atoms, 135 k-points, spin-polarised): 35 s on 16 vCPUs (Intel Xeon)."]}}